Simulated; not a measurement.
{"material": "C2/m Pt₃Si(10-1) on F-43m GaAs(110)", "family": "metals on semiconductors and insulators", "design": {"substrate": "GaAs", "film": "Pt3Si", "fit": 1}, "method": "One abrupt interface between two stoichiometric slabs in vacuum, at 0 K, with the film strained to the substrate. Indices are on the axes of each space group's standard setting. Each crystal was relaxed beforehand in r²SCAN+rVV10 in VASP. The learned potential PET-MAD ranked its faces and endings, and with D3 chose the arrangement, and but for magnetic metals and some other magnets set the film's thinning and inner displacements and each slab's far face, which DFT holds as they are. r²SCAN+rVV10 in our DFT code (PAW, 480 eV, dipole correction) relaxed up to 6 Å on each side of the interface, and the same atoms of each slab alone, for up to three pairs of endings. The values are those of the pair with the highest work of separation less the cost of its two cuts, which is the potential's less what the bare slabs gain in DFT. Band edges are those of the unstrained bulk crystals in HSE06, plus any spin–orbit shift from r²SCAN in VASP, lined up by the atoms' potentials in each slab's middle, and followed to the interface along any field there.", "check_against_measurements": {"summary": "The barriers were compared with published measurements on 249 pairs, whatever face was measured and with a pair's two barriers related by its measured gap, and were 0.45 eV off for electrons and 0.53 for holes (root mean square), with the largest misses on wide gaps. Their differences between two substrates under one metal beat predicting none, though for electrons only narrowly without the gaps of over 5 eV, but those between two metals on one substrate didn't: they were 0.44 eV off against 0.38, though 70% of those measured at 0.2 eV or more had the right sign. The works were compared with those of 62 pairs, mostly from liquid drops on ceramics or glass and then raised by 28% (the median by which the solid metals' calculated surface energies exceed their liquids' measured surface tensions), and were 0.76 J/m² too high on average, most of all on nitrides, SiC and diamond, and their differences were worse than predicting none (1.04 against 0.54 J/m²). The dipole is unchecked. Where two metals' barriers were calculated to differ by 0.65 eV or more, the measured difference was typically a third of that, so a ranking of metals is the calculation's, and may not hold in real contacts. The 25 electron barriers that were calculated at 0.6 eV or less, with 1.5 eV or more for holes, were 0.5 eV too low on average. About a fifth of the library was added after this comparison: most of its magnets, ordered alloys and semimetals, every crystal of over 24 atoms, and those with Pr, Nd or a noble gas. Eleven electron barriers with those metals, seven of them Cr's, were then 0.77 eV off, or 0.43 without Cr on BN, which was 2.2 eV too low. Three more were stopped unfinished.", "properties": {"electron barrier": {"bar": "missed, with an error in a change of substrate of 0.63 eV, against a bar of 0.40 and 1.31 for predicting no change", "least_change_taken_as_resolved": "0.65 eV"}, "hole barrier": {"bar": "missed, with an error in a change of substrate of 0.80 eV, against a bar of 0.40 and 1.71 for predicting no change", "least_change_taken_as_resolved": "0.8 eV"}}, "failed": {"a barrier's change between two metals on one substrate": "an error of 0.44 eV, against a bar of 0.40 and 0.38 for predicting no change", "work of separation": "an error in a change of 1.04 J/m², against a bar of 0.45 and 0.54 for predicting no change"}}, "known_limit": "Against measurements of liquid metals on crystals with a gap, this method's works of separation did worse than predicting no change. They are those of ideal, clean faces, and can be many times the measured ones, above all on diamond, SiC and nitrides. Our DFT code often warns that a k-mesh, which is shifted off Γ, lacks the crystal's symmetry. For 107 bulk crystals with that warning, the HSE06 gaps were within 0.1 eV of VASP's. Its effect on the slabs is untested.", "warnings": ["Nothing tests how far the two crystals would react in time, or whether this interface could be grown. Other faces, endings or oxygen contents can give very different values."], "caution": "Some of these results are doubtful; see the notes after them.", "substrate": {"formula": "GaAs", "space_group": "F-43m", "lattice_lengths_A": [5.65, 5.65, 5.65], "face": "(110)", "cells_in_the_ending": 1, "outer_planes_before_relaxing": "GaAs, GaAs at 2.0 Å", "on_the_relaxed_bare_face": "each element's outermost atom lies at a depth of 0.0 Å for As and 0.7 Å for Ga", "hse06_gap_eV": 1.31, "r2scan_rvv10_gap_without_spin_orbit_coupling_eV": 1.02, "spin_orbit_coupling_included": true, "bare_ionisation_energy_eV": 5.17, "bare_electron_affinity_eV": 3.86}, "film": {"formula": "Pt3Si", "space_group": "C2/m", "lattice_lengths_A": [7.682, 7.844, 5.382], "face": "(10-1)", "cells_in_the_ending": 1, "outer_planes_before_relaxing": "Si, Pt at 0.3 Å, Pt₄ at 1.1 Å, Pt at 1.9 Å", "on_the_relaxed_bare_face": "each element's outermost atom lies at a depth of 0.0 Å for Si and 0.3 Å for Pt", "note": "The lattice lengths are the unstrained crystal's, and the bare levels the strained film's.", "bare_work_function_eV": 5.28}, "fit": "1 cell of Pt₃Si(10-1) on 2 of GaAs(110), with [101] along [001], in 45.1 Å² and 88 atoms; the film is strained by +1.9% and +0.6% in the plane and −0.7% along its normal", "values": {"electron_barrier_eV": 0.62, "hole_barrier_eV": 0.68, "work_of_separation_J_per_m2": 1.79, "shortest_distance_across_A": 2.32, "interface_dipole_eV": 0.79}, "standard_errors": {}, "definitions": {"electron_barrier_eV": "The substrate's conduction edge less the Fermi level.", "hole_barrier_eV": "The Fermi level less the substrate's valence edge.", "work_of_separation_J_per_m2": "The energy to part the interface into two relaxed slabs, with the film still strained.", "shortest_distance_across_A": "The shortest distance between an atom of the substrate and one of the film.", "interface_dipole_eV": "How far joining raises the film's levels against the substrate's, from where a common vacuum level puts them."}, "search": ["the learned potential PET-MAD, with D3's dispersion, relaxed 32 placings, and has a work of separation of 1.86 J/m² for this one", "GaAs ends, before relaxing and in one cell of its face, in GaAs, GaAs at 2.0 Å", "Pt₃Si ends, before relaxing and in one cell of its face, in Si, Pt at 0.3 Å, Pt₄ at 1.1 Å, Pt at 1.9 Å"], "other_endings": [], "bonding": "shortest distance across 2.32 Å (Si–As, the film's atom first); contacts within 1.17 times their covalent radii and 0.7 Å of both atoms' shortest: Si–As 2.2 per nm² at 2.32 Å, Pt–As 8.9 per nm² at 2.42–2.70 Å, Pt–Ga 13.3 per nm² at 2.47–2.81 Å", "structure": {"cell_A": [[0.0, 5.65, 0.0], [-7.99, 0.0, 0.0], [0.0, 0.0, 50.4]], "symbols": "Ga As Ga As Ga As Ga As Ga As Ga As Ga As Ga As Ga As Ga As Ga As Ga As Ga As Ga As Ga As Ga As Ga As Ga As Ga As Ga As Ga As Ga As Ga As Ga As Si Pt Pt Pt Pt Pt Pt Si Si Pt Pt Pt Pt Pt Pt Si Si Pt Pt Pt Pt Pt Pt Si Si Pt Pt Pt Pt Pt Pt Si Si Pt Pt Pt Pt Pt Pt Si", "substrate_atoms": 48, "positions_from_the_learned_potential_A": [[-2.0, 2.42, 7.84], [-4.0, 1.23, 7.17], [-4.0, 0.01, 9.32], [-2.0, 4.25, 9.42], [-2.0, 2.81, 11.42], [-4.0, 1.39, 11.39], [-3.99, 0.0, 13.4], [-2.0, 4.24, 13.4], [-2.0, 2.82, 15.4], [-3.99, 1.41, 15.4], [-3.99, 0.0, 17.4], [-2.0, 4.24, 17.4], [-2.0, 2.82, 19.39], [-3.99, 1.41, 19.39], [-3.99, 0.0, 21.39], [-2.0, 4.24, 21.39], [-2.0, 2.82, 23.39], [-3.99, 1.41, 23.39], [-4.04, 0.0, 25.39], [-2.0, 4.29, 25.3], [-2.0, 2.77, 27.15], [-4.01, 1.42, 27.39], [-3.89, 0.21, 29.53], [-2.0, 4.31, 28.98], [-6.0, 2.42, 7.84], [-0.01, 1.23, 7.17], [-0.0, 0.01, 9.32], [-6.0, 4.25, 9.42], [-5.99, 2.81, 11.42], [-0.0, 1.39, 11.39], [-7.99, 0.0, 13.4], [-5.99, 4.24, 13.4], [-5.99, 2.82, 15.4], [0.0, 1.41, 15.4], [0.0, 0.0, 17.4], [-5.99, 4.24, 17.4], [-5.99, 2.82, 19.39], [-7.99, 1.41, 19.39], [-7.99, 0.0, 21.39], [-5.99, 4.24, 21.39], [-5.99, 2.82, 23.39], [0.0, 1.41, 23.39], [-7.95, 5.65, 25.38], [-5.99, 4.2, 25.48], [-5.99, 2.84, 27.57], [-7.98, 1.42, 27.39], [-0.11, 0.22, 29.53], [-6.0, 3.45, 30.2], [-2.02, 5.59, 43.23], [-6.02, 2.84, 42.9], [-0.51, 1.57, 42.39], [-3.53, 1.57, 42.39], [-3.85, 4.37, 42.42], [-0.2, 4.37, 42.42], [-6.02, 0.32, 41.57], [-2.02, 3.15, 41.42], [-6.02, 2.63, 40.7], [-2.02, 5.53, 40.48], [-4.57, 4.3, 39.73], [-7.47, 4.3, 39.73], [-7.85, 1.45, 39.69], [-4.18, 1.45, 39.7], [-2.02, 3.08, 39.04], [-6.02, 0.25, 38.65], [-2.02, 5.47, 38.16], [-6.02, 2.65, 37.83], [-0.57, 1.4, 37.06], [-3.48, 1.44, 37.07], [-3.83, 4.26, 37.07], [-0.22, 4.22, 37.07], [-6.02, 0.19, 36.31], [-2.02, 3.02, 35.99], [-6.02, 2.56, 35.48], [-2.02, 5.41, 35.12], [-4.58, 4.18, 34.42], [-7.46, 4.17, 34.41], [-7.85, 1.36, 34.41], [-4.19, 1.36, 34.42], [-2.02, 2.98, 33.64], [-6.02, 0.14, 33.37], [-2.01, 5.28, 32.76], [-6.02, 2.39, 32.51], [-0.58, 1.27, 31.72], [-3.45, 1.26, 31.72], [-3.93, 4.04, 31.72], [-0.11, 4.06, 31.7], [-6.0, 0.13, 30.93], [-2.02, 2.93, 30.86]], "relaxed_positions_A": [[-2.0, 2.42, 7.84], [-4.0, 1.23, 7.17], [-4.0, 0.01, 9.32], [-2.0, 4.25, 9.42], [-2.0, 2.81, 11.42], [-4.0, 1.39, 11.39], [-3.99, 0.0, 13.4], [-2.0, 4.24, 13.4], [-2.0, 2.82, 15.4], [-3.99, 1.41, 15.4], [-3.99, 0.0, 17.4], [-2.0, 4.24, 17.4], [-2.0, 2.82, 19.39], [-3.99, 1.41, 19.39], [-3.99, 0.0, 21.39], [-2.0, 4.24, 21.39], [-2.0, 2.82, 23.39], [-3.99, 1.41, 23.39], [-4.04, -0.01, 25.39], [-2.0, 4.28, 25.3], [-2.0, 2.74, 27.15], [-4.02, 1.4, 27.4], [-3.88, 0.19, 29.54], [-2.01, 4.3, 28.95], [-6.0, 2.42, 7.84], [-0.01, 1.23, 7.17], [-0.0, 0.01, 9.32], [-6.0, 4.25, 9.42], [-5.99, 2.81, 11.42], [-0.0, 1.39, 11.39], [-7.99, 0.0, 13.4], [-5.99, 4.24, 13.4], [-5.99, 2.82, 15.4], [0.0, 1.41, 15.4], [0.0, 0.0, 17.4], [-5.99, 4.24, 17.4], [-5.99, 2.82, 19.39], [-7.99, 1.41, 19.39], [-7.99, 0.0, 21.39], [-5.99, 4.24, 21.39], [-5.99, 2.82, 23.39], [0.0, 1.41, 23.39], [-7.95, 5.64, 25.39], [-6.0, 4.19, 25.47], [-6.0, 2.83, 27.57], [-7.97, 1.4, 27.4], [-0.14, 0.19, 29.54], [-6.0, 3.45, 30.16], [-2.01, 5.65, 43.2], [-6.01, 2.91, 42.88], [-0.5, 1.63, 42.36], [-3.52, 1.63, 42.36], [-3.84, 4.43, 42.39], [-0.19, 4.44, 42.39], [-6.01, 0.39, 41.55], [-2.01, 3.21, 41.39], [-6.01, 2.69, 40.68], [-2.01, 5.59, 40.45], [-4.56, 4.36, 39.7], [-7.46, 4.36, 39.7], [-7.85, 1.52, 39.67], [-4.17, 1.52, 39.67], [-2.02, 3.15, 39.01], [-6.01, 0.31, 38.63], [-2.01, 5.53, 38.13], [-6.01, 2.71, 37.8], [-0.56, 1.46, 37.04], [-3.47, 1.5, 37.04], [-3.82, 4.33, 37.04], [-0.21, 4.28, 37.04], [-6.01, 0.25, 36.28], [-2.01, 3.09, 35.99], [-6.01, 2.59, 35.45], [-2.01, 5.47, 35.12], [-4.57, 4.22, 34.41], [-7.44, 4.22, 34.41], [-7.85, 1.39, 34.38], [-4.17, 1.39, 34.38], [-2.01, 3.01, 33.63], [-6.01, 0.16, 33.35], [-2.01, 5.31, 32.77], [-6.01, 2.4, 32.5], [-0.59, 1.29, 31.7], [-3.44, 1.28, 31.71], [-3.91, 4.07, 31.73], [-0.11, 4.08, 31.72], [-6.01, 0.1, 30.9], [-2.01, 2.94, 30.84]], "largest_force_eV_per_A": 0.021}, "notes_on_the_results": {"warnings": ["The crystals have begun to react or mix, and the values include that. These atoms have lost at least half of their shortest bonds to their own crystal, and are bonded to the other: 1 As of GaAs (from Ga to Pt)."]}, "run_times": ["structure search with the learned potential PET-MAD and D3 (88 atoms): 155 s on 16 vCPUs (AMD EPYC).", "r²SCAN+rVV10 potentials and edges of a bulk crystal in our DFT code (2 atoms): 9 s on 16 vCPUs (Intel Xeon).", "HSE06 band edges of a bulk crystal in our DFT code (2 atoms): 11 s on 16 vCPUs (Intel Xeon).", "r²SCAN+rVV10 relaxation of a slab in our DFT code, 3 runs (40 to 88 atoms): 21 to 225 s each on 16 vCPUs (AMD EPYC).", "r²SCAN+rVV10 single point of a slab in our DFT code, 3 runs (40 to 88 atoms): 28 to 271 s each on 16 vCPUs (AMD EPYC)."]}